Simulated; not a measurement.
{"material": "Fm-3m PbTe(111) on C2/c Ta₂O₅(110)", "family": "junctions of semiconductors and insulators", "design": {"substrate": "Ta2O5", "film": "PbTe", "fit": 1}, "method": "One abrupt interface between two stoichiometric slabs in vacuum, at 0 K, with the film strained to the substrate. Indices are on the axes of each space group's standard setting. Each crystal was relaxed beforehand in r²SCAN+rVV10 in VASP. The learned potential PET-MAD ranked its faces and endings, and with D3 chose the arrangement, and but for magnetic metals and some other magnets set the film's thinning and inner displacements and each slab's far face, which DFT holds as they are. r²SCAN+rVV10 in our DFT code (PAW, 480 eV, dipole correction) relaxed up to 6 Å on each side of the interface, and the same atoms of each slab alone, for up to three pairs of endings. The values are those of the pair with the highest work of separation less the cost of its two cuts, which is the potential's less what the bare slabs gain in DFT. Band edges are those of the unstrained bulk crystals in HSE06, plus any spin–orbit shift, lined up by the atoms' potentials in each slab's middle, and followed to the interface along any field there. The spin–orbit shifts of PbTe are HSE06's own, on that build. They're how far the whole zone's edges move, against the mean potential, when the coupling is turned on. The spin–orbit shifts of Ta₂O₅ are from r²SCAN in VASP.", "check_against_measurements": {"summary": "The valence offsets were compared with published measurements on 103 pairs, whatever face was measured, and the conduction offsets on 40, many of them derived from measured gaps. They were 0.91 and 0.93 eV off (root mean square). Half of the valence offsets were within 0.38 eV, but 19 missed by over 1 eV, and the worst by 3.9 eV. Sorted afterwards, those with a face that is said to be made neutral by a partly filled plane, or with a warning of a field, did no better than predicting no change, and those with a gap of over 6 eV were about 1.2 eV off. The work and the dipole are unchecked. About a fifth of the library was added after this comparison: most of its magnets, ordered alloys and semimetals, every crystal of over 24 atoms, and those with Pr, Nd or a noble gas.", "properties": {"valence offset": {"bar": "missed, with a mean error in a change of 0.92 eV, against a bar of 0.35 and 1.76 for predicting no change", "least_change_taken_as_resolved": "0.95 eV"}, "conduction offset": {"bar": "missed, with a mean error in a change of 0.70 eV, against a bar of 0.35 and 1.42 for predicting no change", "least_change_taken_as_resolved": "0.95 eV"}}}, "known_limit": "Our DFT code often warns that a k-mesh, which is shifted off Γ, lacks the crystal's symmetry. For 107 bulk crystals with that warning, the HSE06 gaps were within 0.1 eV of VASP's. Its effect on the slabs is untested.", "warnings": ["This is the B form of Ta₂O₅, which is made under pressure, and not the form of usual films.", "Nothing tests how far the two crystals would react in time, or whether this interface could be grown. Other faces, endings or oxygen contents can give very different values."], "caution": "Some of these results are doubtful; see the notes after them.", "substrate": {"formula": "Ta2O5", "space_group": "C2/c", "lattice_lengths_A": [12.798, 4.838, 5.511], "face": "(110)", "cells_in_the_ending": 1, "outer_planes_before_relaxing": "TaO₂, O₂ at 1.0 Å, TaO at 1.4 Å, TaO at 2.2 Å", "on_the_relaxed_bare_face": "each element's outermost atom lies at a depth of 0.0 Å for O and 0.6 Å for Ta", "hse06_gap_eV": 4.66, "r2scan_rvv10_gap_without_spin_orbit_coupling_eV": 3.68, "spin_orbit_coupling_included": true, "bare_ionisation_energy_eV": 7.62, "bare_electron_affinity_eV": 2.96}, "film": {"formula": "PbTe", "space_group": "Fm-3m", "lattice_lengths_A": [6.508, 6.508, 6.508], "face": "(111)", "cells_in_the_ending": 2, "outer_planes_before_relaxing": "Pb, Te₂ at 1.9 Å", "on_the_relaxed_bare_face": "each element's outermost atom lies at a depth of 0.0 Å for Pb and 1.5 Å for Te", "note": "The lattice lengths are the unstrained crystal's, and the bare levels the strained film's.", "hse06_gap_eV": 0.2, "r2scan_rvv10_gap_without_spin_orbit_coupling_eV": 1.03, "spin_orbit_coupling_included": true, "bare_ionisation_energy_eV": 4.22, "bare_electron_affinity_eV": 4.02}, "fit": "6 cells of PbTe(111) on 3 of Ta₂O₅(110), with [1-21] along [1-12], in 110.0 Å² and 240 atoms; the film is strained by +4.0% and −3.9% in the plane and +0.2% along its normal", "values": {"valence_offset_eV": 3.05, "conduction_offset_eV": -1.41, "work_of_separation_J_per_m2": 0.67, "shortest_distance_across_A": 2.36, "interface_dipole_eV": -0.35, "alignment": "straddling (type I), with the lower conduction edge in PbTe and the higher valence edge in PbTe"}, "standard_errors": {}, "definitions": {"valence_offset_eV": "The film's valence edge less the substrate's.", "conduction_offset_eV": "The film's conduction edge less the substrate's.", "work_of_separation_J_per_m2": "The energy to part the interface into two relaxed slabs, with the film still strained.", "shortest_distance_across_A": "The shortest distance between an atom of the substrate and one of the film.", "interface_dipole_eV": "How far joining raises the film's levels against the substrate's, from where a common vacuum level puts them."}, "search": ["the learned potential PET-MAD, with D3's dispersion, relaxed 32 placings, and has a work of separation of 0.70 J/m² for this one", "Ta₂O₅ ends, before relaxing and in one cell of its face, in TaO₂, O₂ at 1.0 Å, TaO at 1.4 Å, TaO at 2.2 Å", "PbTe(111) is made neutral by a partly filled outer plane, and ends, before relaxing and in 2 cells of its face, in Pb, Te₂ at 1.9 Å"], "other_endings": [], "bonding": "shortest distance across 2.36 Å (Pb–O, the film's atom first); contacts within 1.17 times their covalent radii and 0.7 Å of both atoms' shortest: Pb–O 1.8 per nm² at 2.36–2.41 Å, Te–Ta 2.7 per nm² at 2.92–2.98 Å, Pb–Ta 0.9 per nm² at 3.14 Å", "structure": {"cell_A": [[3.926, 6.655, 0.0], [-12.607, 6.655, 0.0], [0.0, 0.0, 53.76]], "symbols": "O Ta O O O Ta O O Ta O O O Ta O O Ta O O O Ta O O Ta O O O Ta O O Ta O O O Ta O O Ta O O O Ta O O Ta O O O Ta O O Ta O O O Ta O O Ta O O O Ta O O Ta O O O Ta O O Ta O O O Ta O O Ta O O O Ta O O Ta O O O Ta O O Ta O O O Ta O O Ta O O O Ta O O Ta O O O Ta O O Ta O O O Ta O O Ta O O O Ta O O Ta O O O Ta O O Ta O O O Ta O O Ta O O O Ta O O Ta O O O Ta O O Ta O O O Ta O O Ta O O O Ta O Pb Te Te Pb Pb Te Te Pb Pb Te Te Pb Pb Te Te Pb Pb Te Te Pb Pb Te Te Pb Pb Te Te Pb Pb Te Te Pb Pb Te Te Pb Pb Te Te Pb Pb Te Te Pb Pb Te Te Pb Pb Te Te Pb Pb Te Te Pb Pb Te Te Pb Pb Te Te Pb Pb Te Te Pb Pb Te Te Pb", "substrate_atoms": 168, "positions_from_the_learned_potential_A": [[-9.96, 6.51, 6.68], [-4.95, 8.28, 7.33], [-5.01, 10.1, 6.81], [-7.47, 10.58, 7.73], [-6.66, 8.06, 7.83], [-5.81, 11.66, 7.92], [-3.76, 8.42, 8.69], [-8.17, 5.63, 8.77], [-7.62, 9.35, 9.16], [-10.89, 5.96, 9.25], [-5.8, 10.18, 9.58], [-7.01, 3.86, 10.32], [-6.93, 6.01, 10.29], [-7.21, 7.84, 10.39], [-4.53, 8.22, 11.31], [-4.9, 10.09, 11.36], [-8.72, 5.55, 11.41], [-7.56, 12.44, 12.09], [-6.44, 10.07, 12.35], [-4.19, 6.85, 12.58], [-3.68, 10.27, 12.86], [-2.66, 7.56, 13.33], [-7.66, 10.97, 13.61], [-5.41, 7.76, 13.84], [-9.8, 5.38, 14.1], [-7.05, 5.64, 14.75], [-6.94, 7.75, 14.87], [-7.3, 9.63, 14.92], [-4.55, 9.96, 15.78], [-8.83, 5.18, 15.83], [-3.22, 7.29, 15.95], [-5.98, 7.55, 16.6], [-6.44, 11.83, 16.86], [-4.19, 8.61, 17.09], [-7.61, 5.37, 17.37], [-2.66, 9.32, 17.84], [-7.66, 12.73, 18.12], [-5.41, 9.52, 18.35], [-4.29, 7.14, 18.61], [-7.07, 7.39, 19.28], [-6.95, 9.53, 19.33], [-7.32, 11.39, 19.43], [-8.5, 5.01, 20.32], [-3.32, 6.91, 20.34], [-3.21, 9.07, 20.45], [-6.0, 9.38, 21.08], [-4.91, 6.93, 21.27], [-4.17, 10.22, 21.63], [-2.17, 7.19, 21.95], [-6.59, 4.46, 22.41], [-6.14, 7.84, 22.53], [-5.3, 11.42, 22.93], [-4.37, 8.91, 23.01], [-6.91, 9.21, 23.69], [-6.87, 11.18, 23.73], [-11.32, 6.41, 23.99], [1.06, 6.51, 6.68], [-10.46, 8.28, 7.33], [-10.52, 10.1, 6.81], [-0.37, 3.93, 7.73], [0.43, 1.41, 7.83], [1.29, 5.0, 7.92], [-9.27, 8.42, 8.69], [2.85, 5.63, 8.77], [-0.53, 2.69, 9.16], [0.14, 5.96, 9.25], [1.29, 3.52, 9.58], [-8.6, 10.51, 10.32], [-8.52, 12.66, 10.29], [-0.12, 1.19, 10.39], [-10.04, 8.22, 11.31], [-10.41, 10.09, 11.36], [2.3, 5.55, 11.41], [-0.46, 5.79, 12.09], [0.66, 3.41, 12.35], [-9.7, 6.85, 12.58], [-9.19, 10.27, 12.86], [-8.17, 7.56, 13.33], [-0.57, 4.32, 13.61], [-10.92, 7.76, 13.84], [1.22, 5.38, 14.1], [-8.63, 12.29, 14.75], [0.15, 1.09, 14.87], [-0.21, 2.97, 14.92], [-10.06, 9.96, 15.78], [2.19, 5.18, 15.83], [-8.73, 7.29, 15.95], [-11.49, 7.55, 16.6], [0.66, 5.17, 16.86], [-9.7, 8.61, 17.09], [-9.19, 12.02, 17.37], [-8.17, 9.32, 17.84], [-0.57, 6.08, 18.12], [1.68, 2.86, 18.35], [-9.8, 7.14, 18.61], [0.02, 0.73, 19.31], [0.15, 2.85, 19.34], [-0.22, 4.72, 19.42], [2.48, 5.08, 20.42], [-8.82, 6.84, 20.29], [-8.75, 9.09, 20.45], [1.08, 2.7, 21.12], [-10.41, 6.86, 21.31], [-9.73, 10.24, 21.6], [-7.72, 7.14, 21.88], [-8.2, 11.07, 22.39], [-11.47, 7.77, 22.62], [1.75, 4.66, 23.13], [-9.86, 8.88, 23.02], [0.25, 2.5, 23.84], [0.06, 4.48, 23.78], [-0.22, 6.46, 24.0], [-4.45, 6.51, 6.68], [0.56, 8.28, 7.33], [-3.42, 3.45, 6.81], [-5.88, 3.93, 7.73], [-1.15, 8.06, 7.83], [-4.22, 5.0, 7.92], [-2.17, 1.76, 8.69], [-2.66, 5.63, 8.77], [-2.11, 9.35, 9.16], [-5.38, 5.96, 9.25], [-4.22, 3.52, 9.58], [-1.5, 3.86, 10.32], [-1.42, 6.01, 10.29], [-1.7, 7.84, 10.39], [-2.95, 1.56, 11.31], [-3.31, 3.44, 11.36], [-3.21, 5.55, 11.41], [-5.98, 5.79, 12.09], [-4.85, 3.41, 12.35], [1.32, 6.85, 12.58], [-2.1, 3.61, 12.86], [-1.07, 0.91, 13.33], [-6.08, 4.32, 13.61], [0.1, 7.76, 13.84], [-4.29, 5.38, 14.1], [-1.53, 5.64, 14.75], [-1.43, 7.75, 14.87], [-1.79, 9.63, 14.92], [-2.96, 3.3, 15.78], [-3.32, 5.18, 15.83], [2.29, 7.29, 15.95], [-0.46, 7.55, 16.6], [-4.85, 5.17, 16.86], [-2.6, 1.96, 17.09], [-2.1, 5.37, 17.37], [-1.07, 2.66, 17.84], [-6.08, 6.08, 18.12], [-3.83, 2.86, 18.35], [1.22, 7.14, 18.61], [-1.55, 7.39, 19.3], [-5.37, 2.85, 19.33], [-5.73, 4.72, 19.42], [-3.0, 5.05, 20.39], [2.16, 6.93, 20.38], [-1.67, 2.43, 20.46], [-4.46, 2.72, 21.15], [0.6, 6.95, 21.39], [-2.69, 3.58, 21.6], [-0.57, 0.57, 21.97], [-1.08, 4.4, 22.37], [-0.61, 7.83, 22.72], [-3.72, 4.73, 23.05], [-2.81, 2.26, 23.05], [-1.39, 9.26, 23.9], [-5.33, 4.52, 23.79], [-5.69, 6.56, 23.86], [-8.89, 5.33, 47.08], [-7.7, 11.93, 45.62], [-7.61, 7.56, 45.64], [-10.25, 7.64, 43.89], [2.24, 5.37, 43.55], [-8.75, 5.38, 41.83], [-8.89, 9.81, 41.83], [-7.44, 7.6, 39.95], [-7.58, 12.03, 39.95], [-10.2, 7.6, 38.07], [2.27, 5.38, 38.07], [-8.89, 9.81, 36.18], [-8.75, 5.38, 36.18], [-7.44, 7.6, 34.3], [-7.58, 12.03, 34.3], [-6.13, 9.81, 32.42], [-10.2, 7.6, 32.42], [-8.76, 9.8, 30.56], [-8.64, 5.49, 30.57], [-7.62, 12.07, 28.75], [-7.46, 7.65, 28.59], [-6.1, 10.35, 26.49], [-10.09, 7.6, 26.92], [-9.2, 9.72, 25.21], [-0.48, 0.89, 47.08], [0.7, 7.49, 45.62], [0.79, 3.12, 45.64], [-1.85, 3.2, 43.89], [-1.97, 7.59, 43.55], [-0.35, 0.94, 41.83], [-0.48, 5.38, 41.83], [0.96, 3.16, 39.95], [0.82, 7.6, 39.95], [-1.79, 3.16, 38.07], [-1.93, 7.6, 38.07], [-0.48, 5.38, 36.18], [-0.35, 0.94, 36.18], [0.96, 3.16, 34.3], [0.82, 7.6, 34.3], [2.27, 5.38, 32.42], [-1.79, 3.16, 32.42], [-0.33, 5.46, 30.58], [-0.24, 0.99, 30.68], [0.9, 7.63, 28.78], [0.99, 3.2, 28.49], [2.42, 5.48, 27.01], [-1.3, 3.7, 26.32], [-1.55, 1.09, 24.58], [-4.69, 3.11, 47.08], [-3.5, 9.71, 45.62], [-3.41, 5.34, 45.64], [-6.05, 5.42, 43.89], [-6.17, 9.8, 43.55], [-4.55, 3.16, 41.83], [-4.69, 7.6, 41.83], [-3.24, 5.38, 39.95], [-3.38, 9.81, 39.95], [-5.99, 5.38, 38.07], [-6.13, 9.81, 38.07], [-4.69, 7.6, 36.18], [-4.55, 3.16, 36.18], [-3.24, 5.38, 34.3], [-3.38, 9.81, 34.3], [-1.93, 7.6, 32.42], [-5.99, 5.38, 32.42], [-4.54, 7.62, 30.55], [-4.5, 3.22, 30.64], [-3.01, 9.83, 28.68], [-2.97, 5.44, 28.45], [-1.6, 7.72, 26.98], [-5.54, 5.23, 26.61], [-4.26, 8.05, 25.28]], "relaxed_positions_A": [[-9.96, 6.51, 6.68], [-4.95, 8.28, 7.33], [-5.01, 10.1, 6.81], [-7.47, 10.58, 7.73], [-6.66, 8.06, 7.83], [-5.81, 11.66, 7.92], [-3.76, 8.42, 8.69], [-8.17, 5.63, 8.77], [-7.62, 9.35, 9.16], [-10.89, 5.96, 9.25], [-5.8, 10.18, 9.58], [-7.01, 3.86, 10.32], [-6.93, 6.01, 10.29], [-7.21, 7.84, 10.39], [-4.53, 8.22, 11.31], [-4.9, 10.09, 11.36], [-8.72, 5.55, 11.41], [-7.56, 12.44, 12.09], [-6.44, 10.07, 12.35], [-4.19, 6.85, 12.58], [-3.68, 10.27, 12.86], [-2.66, 7.56, 13.33], [-7.66, 10.97, 13.61], [-5.41, 7.76, 13.84], [-9.8, 5.38, 14.1], [-7.05, 5.64, 14.75], [-6.94, 7.75, 14.87], [-7.3, 9.63, 14.92], [-4.55, 9.96, 15.78], [-8.83, 5.18, 15.83], [-3.22, 7.29, 15.95], [-5.98, 7.55, 16.6], [-6.44, 11.83, 16.86], [-4.19, 8.61, 17.09], [-7.61, 5.37, 17.37], [-2.66, 9.32, 17.84], [-7.66, 12.73, 18.12], [-5.41, 9.52, 18.35], [-4.29, 7.14, 18.61], [-7.06, 7.39, 19.26], [-6.95, 9.52, 19.36], [-7.32, 11.39, 19.42], [-8.5, 5.02, 20.33], [-3.31, 6.91, 20.35], [-3.21, 9.07, 20.44], [-6.01, 9.38, 21.08], [-4.9, 6.94, 21.28], [-4.17, 10.22, 21.65], [-2.14, 7.19, 21.92], [-6.58, 4.43, 22.41], [-6.1, 7.85, 22.58], [-5.28, 11.4, 22.96], [-4.36, 8.89, 22.99], [-6.88, 9.2, 23.74], [-6.85, 11.16, 23.77], [-11.31, 6.39, 24.0], [1.06, 6.51, 6.68], [-10.46, 8.28, 7.33], [-10.52, 10.1, 6.81], [-0.37, 3.93, 7.73], [0.43, 1.41, 7.83], [1.29, 5.0, 7.92], [-9.27, 8.42, 8.69], [2.85, 5.63, 8.77], [-0.53, 2.69, 9.16], [0.14, 5.96, 9.25], [1.29, 3.52, 9.58], [-8.6, 10.51, 10.32], [-8.52, 12.66, 10.29], [-0.12, 1.19, 10.39], [-10.04, 8.22, 11.31], [-10.41, 10.09, 11.36], [2.3, 5.55, 11.41], [-0.46, 5.79, 12.09], [0.66, 3.41, 12.35], [-9.7, 6.85, 12.58], [-9.19, 10.27, 12.86], [-8.17, 7.56, 13.33], [-0.57, 4.32, 13.61], [-10.92, 7.76, 13.84], [1.22, 5.38, 14.1], [-8.63, 12.29, 14.75], [0.15, 1.09, 14.87], [-0.21, 2.97, 14.92], [-10.06, 9.96, 15.78], [2.19, 5.18, 15.83], [-8.73, 7.29, 15.95], [-11.49, 7.55, 16.6], [0.66, 5.17, 16.86], [-9.7, 8.61, 17.09], [-9.19, 12.02, 17.37], [-8.17, 9.32, 17.84], [-0.57, 6.08, 18.12], [1.68, 2.86, 18.35], [-9.8, 7.14, 18.61], [0.03, 0.73, 19.28], [0.16, 2.85, 19.37], [-0.22, 4.72, 19.42], [2.48, 5.06, 20.42], [-8.81, 6.84, 20.32], [-8.74, 9.09, 20.45], [1.09, 2.69, 21.11], [-10.4, 6.87, 21.32], [-9.72, 10.24, 21.63], [-7.68, 7.16, 21.86], [-8.19, 11.04, 22.43], [-11.47, 7.75, 22.65], [1.76, 4.64, 23.14], [-9.87, 8.86, 23.01], [0.25, 2.5, 23.82], [0.07, 4.48, 23.78], [-0.22, 6.45, 24.01], [-4.45, 6.51, 6.68], [0.56, 8.28, 7.33], [-3.42, 3.45, 6.81], [-5.88, 3.93, 7.73], [-1.15, 8.06, 7.83], [-4.22, 5.0, 7.92], [-2.17, 1.76, 8.69], [-2.66, 5.63, 8.77], [-2.11, 9.35, 9.16], [-5.38, 5.96, 9.25], [-4.22, 3.52, 9.58], [-1.5, 3.86, 10.32], [-1.42, 6.01, 10.29], [-1.7, 7.84, 10.39], [-2.95, 1.56, 11.31], [-3.31, 3.44, 11.36], [-3.21, 5.55, 11.41], [-5.98, 5.79, 12.09], [-4.85, 3.41, 12.35], [1.32, 6.85, 12.58], [-2.1, 3.61, 12.86], [-1.07, 0.91, 13.33], [-6.08, 4.32, 13.61], [0.1, 7.76, 13.84], [-4.29, 5.38, 14.1], [-1.53, 5.64, 14.75], [-1.43, 7.75, 14.87], [-1.79, 9.63, 14.92], [-2.96, 3.3, 15.78], [-3.32, 5.18, 15.83], [2.29, 7.29, 15.95], [-0.46, 7.55, 16.6], [-4.85, 5.17, 16.86], [-2.6, 1.96, 17.09], [-2.1, 5.37, 17.37], [-1.07, 2.66, 17.84], [-6.08, 6.08, 18.12], [-3.83, 2.86, 18.35], [1.22, 7.14, 18.61], [-1.53, 7.39, 19.27], [-5.36, 2.85, 19.36], [-5.73, 4.73, 19.42], [-3.0, 5.05, 20.37], [2.17, 6.92, 20.39], [-1.66, 2.43, 20.45], [-4.45, 2.72, 21.13], [0.61, 6.96, 21.39], [-2.67, 3.58, 21.61], [-0.55, 0.56, 21.93], [-1.08, 4.4, 22.36], [-0.59, 7.83, 22.74], [-3.71, 4.72, 23.04], [-2.8, 2.25, 23.04], [-1.35, 9.24, 23.9], [-5.32, 4.51, 23.8], [-5.72, 6.51, 23.85], [-8.91, 5.36, 47.15], [-7.72, 11.96, 45.7], [-7.63, 7.59, 45.72], [-10.27, 7.67, 43.97], [2.22, 5.4, 43.63], [-8.77, 5.41, 41.91], [-8.9, 9.85, 41.91], [-7.46, 7.63, 40.02], [-7.6, 12.07, 40.02], [-10.21, 7.63, 38.14], [2.26, 5.41, 38.14], [-8.9, 9.85, 36.26], [-8.77, 5.41, 36.26], [-7.46, 7.63, 34.38], [-7.6, 12.07, 34.38], [-6.15, 9.85, 32.49], [-10.21, 7.63, 32.49], [-8.78, 9.82, 30.59], [-8.64, 5.51, 30.62], [-7.61, 12.14, 28.89], [-7.49, 7.68, 28.69], [-6.15, 10.4, 26.56], [-10.06, 7.6, 26.96], [-9.19, 9.79, 25.34], [-0.5, 0.93, 47.15], [0.69, 7.53, 45.7], [0.77, 3.16, 45.72], [-1.87, 3.23, 43.97], [-1.98, 7.62, 43.63], [-0.36, 0.97, 41.91], [-0.5, 5.41, 41.91], [0.95, 3.19, 40.02], [0.81, 7.63, 40.02], [-1.81, 3.19, 38.14], [-1.95, 7.63, 38.14], [-0.5, 5.41, 36.26], [-0.36, 0.97, 36.26], [0.95, 3.19, 34.38], [0.81, 7.63, 34.38], [2.26, 5.41, 32.49], [-1.81, 3.19, 32.49], [-0.36, 5.46, 30.62], [-0.28, 1.06, 30.7], [0.87, 7.65, 28.9], [1.02, 3.21, 28.57], [2.45, 5.55, 27.1], [-1.24, 3.8, 26.33], [-1.56, 1.2, 24.75], [-4.7, 3.14, 47.15], [-3.52, 9.75, 45.7], [-3.43, 5.38, 45.72], [-6.07, 5.45, 43.97], [-6.18, 9.84, 43.63], [-4.56, 3.19, 41.91], [-4.7, 7.63, 41.91], [-3.26, 5.41, 40.02], [-3.39, 9.85, 40.02], [-6.01, 5.41, 38.14], [-6.15, 9.85, 38.14], [-4.7, 7.63, 36.26], [-4.56, 3.19, 36.26], [-3.26, 5.41, 34.38], [-3.39, 9.85, 34.38], [-1.95, 7.63, 32.49], [-6.01, 5.41, 32.49], [-4.55, 7.64, 30.53], [-4.48, 3.28, 30.7], [-3.02, 9.86, 28.82], [-2.98, 5.52, 28.56], [-1.63, 7.78, 27.02], [-5.53, 5.22, 26.63], [-4.35, 7.97, 25.5]], "largest_force_eV_per_A": 0.058}, "notes_on_the_results": {"warnings": ["PbTe's bare levels, and so the dipole, are those of its partly filled plane, and may be far from a real surface's. So may the line-up, where the crystals hardly bond.", "Spin–orbit coupling may close or invert PbTe's gap, so its edges may be out by a few tenths of an eV.", "The joined cell has rearranged, moving an atom of Pb in PbTe by 3.8 Å, and another search could end elsewhere.", "Alone, the slab of PbTe has rearranged, moving an atom of Pb by 4.3 Å. Its bare levels are that slab's, and the work is measured against it.", "The comparison with measurements had no search of the whole zone, and took every spin–orbit shift from r²SCAN, so it doesn't test how the edges of PbTe are found here."]}, "run_times": ["structure search with the learned potential PET-MAD and D3 (240 atoms): 955 s on 16 vCPUs (AMD EPYC).", "r²SCAN+rVV10 potentials and edges of a bulk crystal in our DFT code, 2 runs (2 to 14 atoms): 8 to 9 s each on 16 vCPUs (Intel Xeon).", "HSE06 band edges of a bulk crystal in our DFT code, 2 runs (2 to 14 atoms): 7 to 10 s each on 16 vCPUs (AMD EPYC).", "r²SCAN+rVV10 relaxation of a slab in our DFT code, 3 runs (72 to 240 atoms): 96 to 1,205 s each on 16 vCPUs (AMD EPYC, Intel Xeon).", "r²SCAN+rVV10 single point of a slab in our DFT code (240 atoms): 280 s on 60 vCPUs (AMD EPYC).", "r²SCAN+rVV10 single point of a slab in our DFT code, 2 runs (72 to 168 atoms): 150 to 272 s each on 16 vCPUs (Intel Xeon).", "HSE06 band edges of Ta₂O₅, at listed points and over the zone, in our DFT code (14 atoms): 20 s on 16 vCPUs (AMD EPYC).", "HSE06 band edges of PbTe, at listed points and over the zone, in our DFT code (2 atoms): 8 s on 16 vCPUs (AMD EPYC).", "HSE06 band edges of PbTe over the zone, without and with spin–orbit coupling, each started from r²SCAN, in our DFT code (2 atoms): 23 s on 16 vCPUs (Intel Xeon)."]}